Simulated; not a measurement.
{"material": "Fm-3m TbAs(100) on Pnma BaBr₂(001)", "family": "metals on semiconductors and insulators", "design": {"substrate": "BaBr2", "film": "TbAs", "fit": 1}, "method": "One abrupt interface between two stoichiometric slabs in vacuum, at 0 K, with the film strained to the substrate. Indices are on the axes of each space group's standard setting. Each crystal was relaxed beforehand in r²SCAN+rVV10 in VASP. The learned potential PET-MAD ranked its faces and endings, and with D3 chose the arrangement, and but for magnetic metals and some other magnets set the film's thinning and inner displacements and each slab's far face, which DFT holds as they are. r²SCAN+rVV10 in our DFT code (PAW, 480 eV, dipole correction) relaxed up to 6 Å on each side of the interface, and the same atoms of each slab alone, for up to three pairs of endings. The values are those of the pair with the highest work of separation less the cost of its two cuts, which is the potential's less what the bare slabs gain in DFT. Band edges are those of the unstrained bulk crystals in HSE06, plus any spin–orbit shift from r²SCAN in VASP, lined up by the atoms' potentials in each slab's middle, and followed to the interface along any field there.", "check_against_measurements": {"summary": "The barriers were compared with published measurements on 249 pairs, whatever face was measured and with a pair's two barriers related by its measured gap, and were 0.45 eV off for electrons and 0.53 for holes (root mean square), with the largest misses on wide gaps. Their differences between two substrates under one metal beat predicting none, though for electrons only narrowly without the gaps of over 5 eV, but those between two metals on one substrate didn't: they were 0.44 eV off against 0.38, though 70% of those measured at 0.2 eV or more had the right sign. The works were compared with those of 62 pairs, mostly from liquid drops on ceramics or glass and then raised by 28% (the median by which the solid metals' calculated surface energies exceed their liquids' measured surface tensions), and were 0.76 J/m² too high on average, most of all on nitrides, SiC and diamond, and their differences were worse than predicting none (1.04 against 0.54 J/m²). The dipole is unchecked. Where two metals' barriers were calculated to differ by 0.65 eV or more, the measured difference was typically a third of that, so a ranking of metals is the calculation's, and may not hold in real contacts. The 25 electron barriers that were calculated at 0.6 eV or less, with 1.5 eV or more for holes, were 0.5 eV too low on average. About a fifth of the library was added after this comparison: most of its magnets, ordered alloys and semimetals, every crystal of over 24 atoms, and those with Pr, Nd or a noble gas. Eleven electron barriers with those metals, seven of them Cr's, were then 0.77 eV off, or 0.43 without Cr on BN, which was 2.2 eV too low. Three more were stopped unfinished.", "properties": {"electron barrier": {"bar": "missed, with an error in a change of substrate of 0.63 eV, against a bar of 0.40 and 1.31 for predicting no change", "least_change_taken_as_resolved": "0.65 eV"}, "hole barrier": {"bar": "missed, with an error in a change of substrate of 0.80 eV, against a bar of 0.40 and 1.71 for predicting no change", "least_change_taken_as_resolved": "0.8 eV"}}, "failed": {"a barrier's change between two metals on one substrate": "an error of 0.44 eV, against a bar of 0.40 and 0.38 for predicting no change", "work of separation": "an error in a change of 1.04 J/m², against a bar of 0.45 and 0.54 for predicting no change"}}, "known_limit": "Against measurements of liquid metals on crystals with a gap, this method's works of separation did worse than predicting no change. They are those of ideal, clean faces, and can be many times the measured ones, above all on diamond, SiC and nitrides. Where our DFT code holds a lanthanide's 4f shell in the core, it uses pslibrary's PAW files with an added f projector. That projector was set by agreement with VASP, so a repeat in VASP isn't wholly independent.", "warnings": ["The 4f electrons of Tb are held in the core, as for a trivalent atom, by pslibrary's PAW files with an added f projector that was set by agreement with VASP.", "Nothing tests how far the two crystals would react in time, or whether this interface could be grown. Other faces, endings or oxygen contents can give very different values."], "caution": "Some of these results are doubtful; see the notes after them.", "substrate": {"formula": "BaBr2", "space_group": "Pnma", "lattice_lengths_A": [8.241, 4.939, 9.924], "face": "(001)", "cells_in_the_ending": 1, "outer_planes_before_relaxing": "Br, Ba at 0.5 Å, Br at 1.0 Å, Br at 2.4 Å", "on_the_relaxed_bare_face": "each element's outermost atom lies at a depth of 0.0 Å for Br and 0.8 Å for Ba", "hse06_gap_eV": 5.19, "r2scan_rvv10_gap_without_spin_orbit_coupling_eV": 4.68, "spin_orbit_coupling_included": true, "bare_ionisation_energy_eV": 6.64, "bare_electron_affinity_eV": 1.44}, "film": {"formula": "TbAs", "space_group": "Fm-3m", "lattice_lengths_A": [5.824, 5.824, 5.824], "face": "(100)", "cells_in_the_ending": 1, "outer_planes_before_relaxing": "TbAs, TbAs at 2.9 Å", "on_the_relaxed_bare_face": "each element's outermost atom lies at a depth of 0.0 Å for As and 0.1 Å for Tb", "note": "The lattice lengths are the unstrained crystal's, and the bare levels the strained film's.", "bare_work_function_eV": 3.99}, "fit": "7 cells of TbAs(100) on 3 of BaBr₂(001), with [01-3] along [1-10], in 122.1 Å² and 128 atoms; the film is strained by +4.3% and −1.4% in the plane and −0.2% along its normal", "values": {"electron_barrier_eV": 2.03, "hole_barrier_eV": 3.16, "work_of_separation_J_per_m2": 0.55, "shortest_distance_across_A": 2.95, "interface_dipole_eV": 0.52}, "standard_errors": {"electron_barrier_eV": 0.07, "hole_barrier_eV": 0.07, "interface_dipole_eV": 0.07}, "definitions": {"electron_barrier_eV": "The substrate's conduction edge less the Fermi level.", "hole_barrier_eV": "The Fermi level less the substrate's valence edge.", "work_of_separation_J_per_m2": "The energy to part the interface into two relaxed slabs, with the film still strained.", "shortest_distance_across_A": "The shortest distance between an atom of the substrate and one of the film.", "interface_dipole_eV": "How far joining raises the film's levels against the substrate's, from where a common vacuum level puts them.", "standard_errors": "Rough allowances for tied endings, a field in a slab, charge in r²SCAN's bands or a semimetal's gap on the k-mesh. They aren't statistical, and leave out the method's own error."}, "search": ["the learned potential PET-MAD, with D3's dispersion, relaxed 32 placings, and has a work of separation of 0.58 J/m² for this one", "BaBr₂ ends, before relaxing and in one cell of its face, in Br, Ba at 0.5 Å, Br at 1.0 Å, Br at 2.4 Å", "TbAs ends, before relaxing and in one cell of its face, in TbAs, TbAs at 2.9 Å", "the potential has no spin, and was given Y in place of Tb"], "other_endings": [], "bonding": "shortest distance across 2.95 Å (Tb–Br, the film's atom first); contacts within 1.17 times their covalent radii and 0.7 Å of both atoms' shortest: Tb–Br 4.1 per nm² at 2.95–3.21 Å, As–Ba 2.5 per nm² at 3.34–3.50 Å, Tb–Ba 1.6 per nm² at 3.80–3.99 Å", "structure": {"cell_A": [[4.939, 8.241, 0.0], [-9.878, 8.241, 0.0], [0.0, 0.0, 43.2]], "symbols": "Br Ba Br Br Ba Br Br Ba Br Br Ba Br Br Ba Br Br Ba Br Br Ba Br Br Ba Br Br Ba Br Br Ba Br Br Ba Br Br Ba Br Br Ba Br Br Ba Br Br Ba Br Br Ba Br Br Ba Br Br Ba Br Br Ba Br Br Ba Br Br Ba Br Br Ba Br Br Ba Br Br Ba Br Tb As Tb As Tb As Tb As Tb As Tb As Tb As Tb As Tb As Tb As Tb As Tb As Tb As Tb As Tb As Tb As Tb As Tb As Tb As Tb As Tb As Tb As Tb As Tb As Tb As Tb As Tb As Tb As", "substrate_atoms": 72, "positions_from_the_learned_potential_A": [[-1.24, 8.11, 6.79], [-3.71, 14.46, 7.55], [-3.71, 11.19, 7.56], [-6.18, 5.21, 9.25], [-1.25, 10.24, 9.53], [-8.65, 8.0, 10.22], [-3.7, 12.13, 11.77], [-6.17, 6.17, 12.29], [-1.23, 9.43, 12.77], [-3.7, 15.3, 14.16], [-3.7, 10.31, 14.64], [-1.23, 12.59, 15.16], [-1.23, 8.47, 16.73], [-3.7, 14.43, 17.25], [-3.7, 11.18, 17.73], [-6.17, 5.31, 19.12], [-1.23, 10.29, 19.6], [-8.64, 8.01, 20.12], [-3.73, 12.13, 21.59], [-6.3, 6.22, 22.21], [-1.08, 9.29, 22.7], [-3.85, 15.42, 24.33], [-3.64, 10.25, 24.28], [-1.48, 12.53, 24.79], [-6.18, 8.11, 6.79], [1.23, 6.22, 7.55], [1.23, 2.95, 7.56], [-6.18, 13.45, 9.25], [-6.19, 10.24, 9.53], [1.23, 8.0, 10.22], [1.23, 3.89, 11.77], [-6.17, 14.41, 12.29], [-6.17, 9.43, 12.77], [1.23, 7.06, 14.16], [1.23, 2.07, 14.64], [-6.17, 12.59, 15.16], [-6.17, 8.47, 16.73], [1.23, 6.19, 17.25], [1.23, 2.94, 17.73], [-6.17, 13.55, 19.12], [-6.17, 10.29, 19.6], [1.23, 8.01, 20.12], [1.22, 3.98, 21.67], [3.72, 6.2, 22.24], [-6.21, 9.34, 22.65], [1.42, 6.92, 24.57], [1.2, 2.19, 24.38], [-6.06, 12.15, 24.92], [3.7, 8.11, 6.79], [-3.71, 6.22, 7.55], [1.23, 11.19, 7.56], [-1.24, 5.21, 9.25], [-1.25, 2.0, 9.53], [-3.71, 8.0, 10.22], [-3.7, 3.89, 11.77], [-1.23, 6.17, 12.29], [-1.23, 1.19, 12.77], [-3.7, 7.06, 14.16], [1.23, 10.31, 14.64], [-1.23, 4.35, 15.16], [3.7, 8.47, 16.73], [-3.7, 6.19, 17.25], [1.23, 11.18, 17.73], [-1.23, 5.31, 19.12], [-1.23, 2.05, 19.6], [-3.7, 8.01, 20.12], [-3.77, 4.02, 21.75], [-1.26, 6.17, 22.21], [-1.32, 1.16, 22.67], [-3.73, 7.08, 24.63], [1.26, 10.41, 24.5], [-1.31, 4.23, 24.86], [-5.18, 13.95, 36.27], [-5.89, 11.01, 36.41], [-5.89, 11.01, 33.49], [-5.18, 13.95, 33.46], [-5.18, 13.95, 30.59], [-2.35, 13.35, 30.56], [-5.9, 11.08, 27.74], [-5.16, 14.0, 27.79], [2.58, 9.24, 36.27], [1.87, 6.3, 36.41], [1.87, 6.3, 33.49], [2.58, 9.24, 33.46], [2.59, 9.24, 30.56], [-9.41, 8.66, 30.63], [1.88, 6.35, 27.56], [2.56, 9.29, 27.59], [1.17, 3.36, 36.27], [-9.42, 8.66, 36.41], [-9.41, 8.65, 33.49], [1.17, 3.35, 33.46], [1.17, 3.38, 30.56], [-5.89, 11.01, 30.6], [-9.43, 8.56, 27.84], [1.16, 3.3, 27.67], [-4.48, 4.53, 36.27], [-0.24, 9.83, 36.41], [-0.24, 9.83, 33.49], [-4.48, 4.53, 33.46], [-4.47, 4.56, 30.58], [-1.64, 3.94, 30.62], [-0.3, 9.8, 27.96], [-4.43, 4.45, 27.73], [-0.95, 6.89, 36.27], [-1.65, 3.95, 36.41], [-1.65, 3.95, 33.49], [-0.95, 6.89, 33.46], [-0.95, 6.86, 30.58], [1.87, 6.31, 30.55], [-1.61, 4.0, 27.75], [-0.94, 6.94, 27.73], [-6.6, 8.07, 36.27], [-2.36, 13.36, 36.41], [-2.36, 13.36, 33.49], [-6.59, 8.06, 33.46], [-6.57, 8.05, 30.55], [-3.77, 7.47, 30.57], [-2.33, 13.39, 27.61], [-6.59, 8.11, 27.62], [-3.07, 10.42, 36.27], [-3.77, 7.48, 36.41], [-3.77, 7.48, 33.49], [-3.07, 10.42, 33.46], [-3.1, 10.42, 30.56], [-0.25, 9.83, 30.67], [-3.78, 7.4, 27.62], [-3.09, 10.39, 27.62]], "relaxed_positions_A": [[-1.24, 8.11, 6.79], [-3.71, 14.46, 7.55], [-3.71, 11.19, 7.56], [-6.18, 5.21, 9.25], [-1.25, 10.24, 9.53], [-8.65, 8.0, 10.22], [-3.7, 12.13, 11.77], [-6.17, 6.17, 12.29], [-1.23, 9.43, 12.77], [-3.7, 15.3, 14.16], [-3.7, 10.31, 14.64], [-1.23, 12.59, 15.16], [-1.23, 8.47, 16.73], [-3.7, 14.43, 17.25], [-3.7, 11.18, 17.73], [-6.17, 5.31, 19.12], [-1.23, 10.29, 19.6], [-8.64, 8.01, 20.12], [-3.71, 12.09, 21.56], [-6.27, 6.2, 22.25], [-1.1, 9.3, 22.68], [-3.83, 15.4, 24.3], [-3.65, 10.21, 24.3], [-1.49, 12.5, 24.77], [-6.18, 8.11, 6.79], [1.23, 6.22, 7.55], [1.23, 2.95, 7.56], [-6.18, 13.45, 9.25], [-6.19, 10.24, 9.53], [1.23, 8.0, 10.22], [1.23, 3.89, 11.77], [-6.17, 14.41, 12.29], [-6.17, 9.43, 12.77], [1.23, 7.06, 14.16], [1.23, 2.07, 14.64], [-6.17, 12.59, 15.16], [-6.17, 8.47, 16.73], [1.23, 6.19, 17.25], [1.23, 2.94, 17.73], [-6.17, 13.55, 19.12], [-6.17, 10.29, 19.6], [1.23, 8.01, 20.12], [1.21, 3.93, 21.63], [3.72, 6.16, 22.3], [-6.21, 9.33, 22.62], [1.37, 6.87, 24.5], [1.21, 2.17, 24.39], [-6.06, 12.15, 24.86], [3.7, 8.11, 6.79], [-3.71, 6.22, 7.55], [1.23, 11.19, 7.56], [-1.24, 5.21, 9.25], [-1.25, 2.0, 9.53], [-3.71, 8.0, 10.22], [-3.7, 3.89, 11.77], [-1.23, 6.17, 12.29], [-1.23, 1.19, 12.77], [-3.7, 7.06, 14.16], [1.23, 10.31, 14.64], [-1.23, 4.35, 15.16], [3.7, 8.47, 16.73], [-3.7, 6.19, 17.25], [1.23, 11.18, 17.73], [-1.23, 5.31, 19.12], [-1.23, 2.05, 19.6], [-3.7, 8.01, 20.12], [-3.75, 3.97, 21.7], [-1.24, 6.16, 22.28], [-1.33, 1.14, 22.66], [-3.74, 7.02, 24.53], [1.25, 10.4, 24.52], [-1.31, 4.19, 24.83], [-5.18, 13.93, 36.27], [-5.88, 10.99, 36.41], [-5.88, 10.99, 33.49], [-5.17, 13.93, 33.46], [-5.18, 13.92, 30.57], [-2.34, 13.33, 30.55], [-5.9, 11.04, 27.76], [-5.15, 13.98, 27.74], [2.59, 9.22, 36.27], [1.88, 6.28, 36.41], [1.88, 6.28, 33.49], [2.59, 9.22, 33.46], [2.59, 9.21, 30.57], [-9.41, 8.64, 30.61], [1.88, 6.32, 27.61], [2.57, 9.26, 27.55], [1.18, 3.33, 36.27], [-9.41, 8.63, 36.41], [-9.41, 8.63, 33.49], [1.18, 3.33, 33.46], [1.18, 3.35, 30.56], [-5.88, 10.99, 30.59], [-9.41, 8.55, 27.84], [1.17, 3.28, 27.64], [-4.47, 4.51, 36.27], [-0.23, 9.81, 36.41], [-0.23, 9.81, 33.49], [-4.47, 4.51, 33.46], [-4.47, 4.53, 30.57], [-1.63, 3.92, 30.61], [-0.27, 9.77, 27.95], [-4.43, 4.42, 27.69], [-0.94, 6.87, 36.27], [-1.64, 3.92, 36.41], [-1.64, 3.92, 33.49], [-0.94, 6.86, 33.46], [-0.94, 6.84, 30.57], [1.88, 6.28, 30.55], [-1.62, 3.95, 27.76], [-0.94, 6.91, 27.69], [-6.59, 8.04, 36.27], [-2.35, 13.34, 36.41], [-2.35, 13.34, 33.49], [-6.58, 8.04, 33.46], [-6.57, 8.03, 30.54], [-3.77, 7.45, 30.56], [-2.33, 13.34, 27.64], [-6.58, 8.08, 27.57], [-3.06, 10.4, 36.27], [-3.76, 7.46, 36.41], [-3.76, 7.45, 33.49], [-3.06, 10.39, 33.46], [-3.08, 10.4, 30.57], [-0.24, 9.8, 30.65], [-3.76, 7.39, 27.65], [-3.08, 10.36, 27.59]], "largest_force_eV_per_A": 0.034}, "notes_on_the_results": {"warnings": ["TbAs has few states at its Fermi level, which its faces, strain or doping can therefore move, and it's calculated without spin–orbit coupling. On this k-mesh its slab shows a gap of 0.14 eV, within which that level is unsure, and the standard errors allow half of it."]}, "run_times": ["structure search with the learned potential PET-MAD and D3 (128 atoms): 121 s on 16 vCPUs (AMD EPYC).", "r²SCAN+rVV10 potentials and edges of a bulk crystal in our DFT code (12 atoms): 6 s on 16 vCPUs (AMD EPYC).", "HSE06 band edges of a bulk crystal in our DFT code (12 atoms): 11 s on 16 vCPUs (Intel Xeon).", "r²SCAN+rVV10 relaxation of a slab in our DFT code, 3 runs (56 to 128 atoms): 29 to 499 s each on 16 vCPUs (AMD EPYC, Intel Xeon).", "r²SCAN+rVV10 single point of a slab in our DFT code (128 atoms): 468 s on 60 vCPUs (AMD EPYC).", "r²SCAN+rVV10 single point of a slab in our DFT code, 2 runs (56 to 72 atoms): 99 to 336 s each on 16 vCPUs (AMD EPYC, Intel Xeon)."]}